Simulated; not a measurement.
{"series": "Ordered monolayers: R–NH₂ → RNH₂*; bare α-Al₂O₃(0001); 2.56 molecules per nm²", "what_changes": "the tail", "about": "These values are gathered from the members' own records, and the series may have further members that aren't given here. A pair of members is compared in the methods that have both. The methods disagree on it if two put it in opposite orders, each by more than any stated margin, and it's otherwise too close to tell if one is within that margin. Signs are counted likewise. A percentage is null where the mean size is within the margin. Agreement between methods doesn't show that they're right.", "quantities": [{"quantity": "the energy of the equation, per molecule, in eV", "methods_and_checks": ["Plane-wave PAW DFT in VASP 6.6.1, at 0 K with no vibrations. rev-vdW-DF2 relaxed the structures, and r²SCAN+rVV10, optB88-vdW and BEEF-vdW are single points on those. These calculations missed our marks against measured monolayers, as their changes of work function are off by 69 to 87%, mostly too negative, and their energies are unchecked. A second, harder search of 55 random layers found a packing over 0.1 eV lower for 3 of them, by up to 0.3 eV (16%). It moved their changes of work function, which depend strongly on the packing, by about 0.14 eV (12%) on average, and by up to 1.6 eV."], "members": [{"member": "R = butyl", "rev-vdW-DF2": -2.23, "r²SCAN+rVV10": -2.39, "optB88-vdW": -2.42, "BEEF-vdW": -1.88}, {"member": "R = phenyl", "rev-vdW-DF2": -1.86, "r²SCAN+rVV10": -2.03, "optB88-vdW": -2.02, "BEEF-vdW": -1.53}, {"member": "R = octyl", "rev-vdW-DF2": -2.4, "r²SCAN+rVV10": -2.55, "optB88-vdW": -2.72, "BEEF-vdW": -2.09}, {"member": "R = 1H,1H,2H,2H-perfluorodecyl", "rev-vdW-DF2": -2.41, "r²SCAN+rVV10": -2.78, "optB88-vdW": -3.0, "BEEF-vdW": -2.15}, {"member": "R = dodecyl", "rev-vdW-DF2": -2.74, "r²SCAN+rVV10": -2.9, "optB88-vdW": -3.19, "BEEF-vdW": -2.34}, {"member": "R = octadecyl", "rev-vdW-DF2": -3.25, "r²SCAN+rVV10": -3.38, "optB88-vdW": -3.91, "BEEF-vdW": -2.79}], "agreement": {"margin": 0.1, "all methods": {"on_each_member's_sign": {"agree": 6, "disagree": 0}, "on_each_pair's_order": {"agree": 14, "disagree": 0, "too_close_to_tell": 1}}, "r²SCAN+rVV10 against rev-vdW-DF2": {"on_each_member's_sign": {"agree": 6, "disagree": 0}, "on_each_pair's_order": {"agree": 14, "disagree": 0, "too_close_to_tell": 1}, "mean_difference": -0.19, "mean_absolute_difference_as_percent_of_the_mean_size": 7.7, "mean_absolute_difference_in_changes_between_members_as_percent_of_their_mean_size": 14.8}, "optB88-vdW against rev-vdW-DF2": {"on_each_member's_sign": {"agree": 6, "disagree": 0}, "on_each_pair's_order": {"agree": 14, "disagree": 0, "too_close_to_tell": 1}, "mean_difference": -0.395, "mean_absolute_difference_as_percent_of_the_mean_size": 15.9, "mean_absolute_difference_in_changes_between_members_as_percent_of_their_mean_size": 45.1}, "BEEF-vdW against rev-vdW-DF2": {"on_each_member's_sign": {"agree": 6, "disagree": 0}, "on_each_pair's_order": {"agree": 14, "disagree": 0, "too_close_to_tell": 1}, "mean_difference": 0.352, "mean_absolute_difference_as_percent_of_the_mean_size": 14.2, "mean_absolute_difference_in_changes_between_members_as_percent_of_their_mean_size": 15.2}}}, {"quantity": "the change of work function, in eV", "methods_and_checks": ["Plane-wave PAW DFT in VASP 6.6.1, at 0 K with no vibrations. rev-vdW-DF2 relaxed the structures, and r²SCAN+rVV10, optB88-vdW and BEEF-vdW are single points on those. These calculations missed our marks against measured monolayers, as their changes of work function are off by 69 to 87%, mostly too negative, and their energies are unchecked. A second, harder search of 55 random layers found a packing over 0.1 eV lower for 3 of them, by up to 0.3 eV (16%). It moved their changes of work function, which depend strongly on the packing, by about 0.14 eV (12%) on average, and by up to 1.6 eV."], "members": [{"member": "R = butyl", "rev-vdW-DF2": -1.51, "r²SCAN+rVV10": -1.47, "optB88-vdW": -1.52, "BEEF-vdW": -1.51}, {"member": "R = phenyl", "rev-vdW-DF2": -1.24, "r²SCAN+rVV10": -1.21, "optB88-vdW": -1.26, "BEEF-vdW": -1.23}, {"member": "R = octyl", "rev-vdW-DF2": -1.83, "r²SCAN+rVV10": -1.81, "optB88-vdW": -1.84, "BEEF-vdW": -1.83}, {"member": "R = 1H,1H,2H,2H-perfluorodecyl", "rev-vdW-DF2": -2.03, "r²SCAN+rVV10": -2.03, "optB88-vdW": -2.05, "BEEF-vdW": -2.03}, {"member": "R = dodecyl", "rev-vdW-DF2": -1.74, "r²SCAN+rVV10": -1.71, "optB88-vdW": -1.75, "BEEF-vdW": -1.75}, {"member": "R = octadecyl", "rev-vdW-DF2": -1.72, "r²SCAN+rVV10": -1.7, "optB88-vdW": -1.74, "BEEF-vdW": -1.73}], "agreement": {"margin": 0.3, "all methods": {"on_each_member's_sign": {"agree": 6, "disagree": 0}, "on_each_pair's_order": {"agree": 6, "disagree": 0, "too_close_to_tell": 9}}, "r²SCAN+rVV10 against rev-vdW-DF2": {"on_each_member's_sign": {"agree": 6, "disagree": 0}, "on_each_pair's_order": {"agree": 7, "disagree": 0, "too_close_to_tell": 8}, "mean_difference": 0.0233, "mean_absolute_difference_as_percent_of_the_mean_size": 1.4, "mean_absolute_difference_in_changes_between_members_as_percent_of_their_mean_size": 4.9}, "optB88-vdW against rev-vdW-DF2": {"on_each_member's_sign": {"agree": 6, "disagree": 0}, "on_each_pair's_order": {"agree": 7, "disagree": 0, "too_close_to_tell": 8}, "mean_difference": -0.015, "mean_absolute_difference_as_percent_of_the_mean_size": 0.9, "mean_absolute_difference_in_changes_between_members_as_percent_of_their_mean_size": 1.8}, "BEEF-vdW against rev-vdW-DF2": {"on_each_member's_sign": {"agree": 6, "disagree": 0}, "on_each_pair's_order": {"agree": 6, "disagree": 0, "too_close_to_tell": 9}, "mean_difference": -0.00167, "mean_absolute_difference_as_percent_of_the_mean_size": 0.3, "mean_absolute_difference_in_changes_between_members_as_percent_of_their_mean_size": 2.6}}}]}